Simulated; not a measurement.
{"formula": "Na2LiAlAs2", "space_group": "Cmce", "property": "band gap", "method": {"name": "HSE06, without phonons or spin–orbit coupling, but for the values that name the coupling", "program": "dft", "known_error": "In our tests on 150 semiconductors to which it gave 1 to 4 eV, HSE06 missed the measured gap by 0.3 eV on average, and was up to about 1 eV too narrow in ionic ones."}, "notes": ["In our tests on 16 gaps under 4 eV, HSE06 with the coupling was 0.2 eV narrower than measured on average, and it can be 1 eV narrower in an ionic crystal."], "caution": "The crystal's structure or ground state is in some doubt; see the notes after the results.", "structure": {"cell": {"a": 11.881, "b": 13.94, "c": 5.93}, "sites": [["Na", "8e", 0.25, 0.1796, 0.25], ["Na", "8f", 0, 0.1769, 0.7162], ["Li", "8d", 0.3806, 0, 0], ["Al", "8d", 0.1293, 0, 0], ["As", "8e", 0.25, 0.3957, 0.25], ["As", "8f", 0, 0.1066, 0.2164]], "relaxed_in": "r²SCAN", "starting_structure": "a guess, made by putting other elements into another crystal's structure, and relaxing or resizing it with learned potentials"}, "values": {"band_gap_eV": 2.11, "gap_type": "direct", "valence_top_at": "Γ", "conduction_bottom_at": "Γ", "least_direct_gap_eV": 2.11, "band_gap_with_spin_orbit_eV": 2.04}, "ground_state": {"method": "r²SCAN", "program": "dft", "energy_above_hull_meV_per_atom": 0, "band_gap_eV": 1.96, "magnetic_order": "none"}, "notes_on_the_results": {"notes": ["The gap with spin–orbit coupling is HSE06's, less the 0.07 eV that the coupling takes from the gap in r²SCAN on this structure.", "The remaining notes are on the crystal's structure and ground state.", "Learned potentials relaxed some other structures of this formula and put them higher, and DFT didn't calculate them, so one may still be lower."]}, "run_times": {"this_property": ["HSE06 single point with band energies (24 atoms, 24 k-points, bands at 3 k-points): 46 s on 16 vCPUs (Intel Xeon).", "r²SCAN+SOC single point with band energies (24 atoms, 24 k-points, with a search for the band edges over many further k-points): 25 s on 16 vCPUs (Intel Xeon).", "Together these used 19 vCPU-minutes.", "Of these, the runs added for a study of the band edges with spin–orbit coupling (methods run: r²SCAN+SOC) used 6.7 vCPU-minutes.", "A calculation may also rest on runs that weren't added for it."]}}